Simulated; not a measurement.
{"formula": "Sr7Al13", "space_group": "P-3m1", "property": "orbital make-up of the electronic states", "method": {"name": "r²SCAN, with Löwdin's projections of the states", "program": "our DFT code", "known_error": "In our tests on 61 crystals, our DFT code and VASP agreed within 0.05 eV on a centre and 1 point on a share nine times in ten, but another choice of orbitals often changes a share by 10 to 60% of itself, and typically moves a centre by 0.1 eV, or by 0.3 for an early metal's d and 0.7 for a metal's p."}, "notes": ["Our DFT code projects the states on free atoms' orbitals, made orthogonal by Löwdin's method, and our own script averages over energy, so counts and shares are approximate.", "A shell's centre is the mean energy of the middle 80% of its filled states, over all its element's atoms, and its marks are the means around their 10% and 90% points. Its count includes its share of the bonds, so a formally empty shell has one too.", "Energies are from the Fermi level, and states are counted down to −17 eV. A shell may have gaps between its marks, so its centre is a mean and needn't be a level. Weight in a distant band can pull a mark far out, and the centre too.", "Densities of states are of both spins, and are converged to about 5%, except beside narrow peaks and in dips. Those at the Fermi level are averaged over about 0.1 eV, so beside a steep edge they take in its tail.", "The rest of the states lies in shells that aren't named, such as most elements' outer s, or in no orbital, as between the atoms. Most metals' empty p shells aren't projected on, so their neighbours' counts and shares take in part of that weight.", "The empty d shell of Sr is projected on for the shares, and not for the counts.", "The d shell of Sr is wide enough to take in part of the neighbours' states, so its weight at the Fermi level can be too high."], "values": {"filled_shells": {"Al 3p": {"electrons_per_atom": 2.5, "centre_eV": -2.45, "lower_mark_eV": -6.1, "upper_mark_eV": -0.6}}, "states_at_the_fermi_level_per_eV_per_atom": 0.43, "mean_states_per_eV_per_atom_in_ranges_from_the_fermi_level": {"−1.5 to 0 eV": 0.51, "−0.3 to 0 eV": 0.4, "0 to 0.3 eV": 0.47, "0 to 1.5 eV": 0.4}, "shares_at_the_fermi_level_percent": {"Al 3p": 49, "Sr 4d": 37, "the rest": 14}, "states_at_the_fermi_level_per_eV_per_atom_of_its_element": {"Sr 4d": 0.45, "Al 3p": 0.32}}, "structure": {"cell": {"a": 5.851, "c": 16.667}, "sites": [["Sr", "1a", 0, 0, 0], ["Sr", "2c", 0, 0, 0.393], ["Sr", "2d", "1/3", "2/3", 0.1075], ["Sr", "2d", "1/3", "2/3", 0.3217], ["Al", "2d", "1/3", "2/3", 0.6468], ["Al", "2d", "1/3", "2/3", 0.908], ["Al", "3f", 0.5, 0, 0.5], ["Al", "6i", 0.1625, 0.8375, 0.784]], "relaxed_in": "r²SCAN", "starting_structure": "a guess, made by putting other elements into another crystal's structure, and relaxing or resizing it with learned potentials"}, "ground_state": {"method": "r²SCAN", "program": "our DFT code", "energy_above_hull_meV_per_atom": 4, "magnetic_order": "none"}, "notes_on_the_results": {"notes": ["Within 1.5 eV of the Fermi level the density of states, per eV and atom and averaged over about 0.1 eV, is highest (0.76) at −1.35 eV. It stays above half of that from −2.53 to +0.53 eV, which reaches beyond those 1.5 eV. Within 1.5 eV of the Fermi level it is lowest (0.30) at +1.15 eV."]}, "run_times": {"this_property": ["Our DFT code, r²SCAN single point with density of states, 2 runs (20 atoms, 147 k-points, 676-point k-mesh for the density of states): 26 to 30 s each on 16 vCPUs (AMD EPYC).", "Of these, the runs added for the analysis of the shells (methods run: r²SCAN) used 6.9 vCPU-minutes.", "Of these, the runs added for the analysis of the Fermi level (methods run: r²SCAN) used 8.0 vCPU-minutes.", "A calculation may also rest on runs that weren't added for it."]}}